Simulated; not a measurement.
{"series": "Paramagnetic pairs with Al on a site of Si in orthorhombic Si₂N₂O, at the charge +1", "what_changes": "its partner (a small v is a vacancy)", "about": "These values are gathered from the members' own records, and the series may have further members that aren't given here. A pair of members is compared in the methods that have both. The methods disagree on it if two put it in opposite orders, each by more than any stated margin, and it's otherwise too close to tell if one is within that margin. Signs are counted likewise. A percentage is null where the mean size is within the margin. Agreement between methods doesn't show that they're right.", "quantities": [{"quantity": "the principal hyperfine coupling of ¹⁴N, for the shell and along the axis where it's largest in HSE06, in MHz", "methods_and_checks": ["These are calculated by DFT in VASP, in HSE06, a dielectric-dependent PBE0, r²SCAN and PBEsol, all at HSE06's static structure, with no spin–orbit coupling. Even in the hybrids, a small isotropic part can be off by tens of per cent or more for that reason, as each record's tests on radicals show. Each cell has one k-point. For the same spin density a coupling goes as 1/S. Against measured couplings, HSE06's median error in size was 7% for nuclei other than transition-metal guests' own, which passed our check, and 39% for those, which missed it: d³ and d⁵ ions were too small, and the d⁷ and d⁸ ions of Co, Ni and Cu too large."], "members": [{"member": "Al_Si, S = 3/2", "HSE06": 33.7, "DD-PBE0": 34.9, "r²SCAN": 39.6, "PBEsol": 24.6}, {"member": "B_Si, S = 3/2", "HSE06": 35.5, "DD-PBE0": 36.7, "r²SCAN": 41.7, "PBEsol": 26.9}, {"member": "H_i, S = 1/2", "HSE06": 95.2, "DD-PBE0": 102.0, "r²SCAN": 91.4, "PBEsol": 47.1}, {"member": "O_N, S = 1/2", "HSE06": 96.5, "DD-PBE0": 103.0, "r²SCAN": 93.5, "PBEsol": 47.8}, {"member": "P_Si, S = 1/2", "HSE06": 97.2, "DD-PBE0": 103.0, "r²SCAN": 101.0, "PBEsol": 51.8}, {"member": "v_N, S = 1/2", "note": "never the lowest charge; perhaps not the lowest state", "HSE06": 20.4, "DD-PBE0": 20.9, "r²SCAN": 22.7, "PBEsol": 17.7}], "agreement": {"margin": 1.0, "all methods": {"on_each_member's_sign": {"agree": 6, "disagree": 0}, "on_each_pair's_order": {"agree": 12, "disagree": 0, "too_close_to_tell": 3}}, "DD-PBE0 against HSE06": {"on_each_member's_sign": {"agree": 6, "disagree": 0}, "on_each_pair's_order": {"agree": 12, "disagree": 0, "too_close_to_tell": 3}, "mean_difference": 3.67, "mean_absolute_difference_as_percent_of_the_mean_size": 5.8, "mean_absolute_difference_in_changes_between_members_as_percent_of_their_mean_size": 8.2}, "r²SCAN against HSE06": {"on_each_member's_sign": {"agree": 6, "disagree": 0}, "on_each_pair's_order": {"agree": 14, "disagree": 0, "too_close_to_tell": 1}, "mean_difference": 1.9, "mean_absolute_difference_as_percent_of_the_mean_size": 6.6, "mean_absolute_difference_in_changes_between_members_as_percent_of_their_mean_size": 12.4}, "PBEsol against HSE06": {"on_each_member's_sign": {"agree": 6, "disagree": 0}, "on_each_pair's_order": {"agree": 13, "disagree": 0, "too_close_to_tell": 2}, "mean_difference": -27.1, "mean_absolute_difference_as_percent_of_the_mean_size": 43.0, "mean_absolute_difference_in_changes_between_members_as_percent_of_their_mean_size": 60.9}}}, {"quantity": "the principal hyperfine coupling of ¹⁷O, for the shell and along the axis where it's largest in HSE06, in MHz", "methods_and_checks": ["These are calculated by DFT in VASP, in HSE06, a dielectric-dependent PBE0, r²SCAN and PBEsol, all at HSE06's static structure, with no spin–orbit coupling. Even in the hybrids, a small isotropic part can be off by tens of per cent or more for that reason, as each record's tests on radicals show. Each cell has one k-point. For the same spin density a coupling goes as 1/S. Against measured couplings, HSE06's median error in size was 7% for nuclei other than transition-metal guests' own, which passed our check, and 39% for those, which missed it: d³ and d⁵ ions were too small, and the d⁷ and d⁸ ions of Co, Ni and Cu too large."], "members": [{"member": "Al_Si, S = 3/2", "HSE06": -7.81, "DD-PBE0": -7.89, "r²SCAN": -8.05, "PBEsol": -5.91}, {"member": "B_Si, S = 3/2", "HSE06": -7.49, "DD-PBE0": -7.52, "r²SCAN": -7.99, "PBEsol": -6.67}, {"member": "H_i, S = 1/2", "HSE06": -22.3, "DD-PBE0": -22.6, "r²SCAN": -22.5, "PBEsol": -16.9}, {"member": "O_N, S = 1/2", "HSE06": -21.1, "DD-PBE0": -21.7, "r²SCAN": -20.3, "PBEsol": -14.8}, {"member": "P_Si, S = 1/2", "HSE06": -20.1, "DD-PBE0": -20.8, "r²SCAN": -20.3, "PBEsol": -14.9}, {"member": "v_N, S = 1/2", "note": "never the lowest charge; perhaps not the lowest state", "HSE06": -52.0, "DD-PBE0": -52.4, "r²SCAN": -55.5, "PBEsol": -49.7}], "agreement": {"margin": 1.0, "all methods": {"on_each_member's_sign": {"agree": 6, "disagree": 0}, "on_each_pair's_order": {"agree": 12, "disagree": 0, "too_close_to_tell": 3}}, "DD-PBE0 against HSE06": {"on_each_member's_sign": {"agree": 6, "disagree": 0}, "on_each_pair's_order": {"agree": 12, "disagree": 0, "too_close_to_tell": 3}, "mean_difference": -0.352, "mean_absolute_difference_as_percent_of_the_mean_size": 1.6, "mean_absolute_difference_in_changes_between_members_as_percent_of_their_mean_size": 1.9}, "r²SCAN against HSE06": {"on_each_member's_sign": {"agree": 6, "disagree": 0}, "on_each_pair's_order": {"agree": 13, "disagree": 0, "too_close_to_tell": 2}, "mean_difference": -0.64, "mean_absolute_difference_as_percent_of_the_mean_size": 4.2, "mean_absolute_difference_in_changes_between_members_as_percent_of_their_mean_size": 8.4}, "PBEsol against HSE06": {"on_each_member's_sign": {"agree": 6, "disagree": 0}, "on_each_pair's_order": {"agree": 13, "disagree": 0, "too_close_to_tell": 2}, "mean_difference": 3.65, "mean_absolute_difference_as_percent_of_the_mean_size": 16.8, "mean_absolute_difference_in_changes_between_members_as_percent_of_their_mean_size": 15.3}}}, {"quantity": "the principal hyperfine coupling of ²⁹Si, for the shell and along the axis where it's largest in HSE06, in MHz", "methods_and_checks": ["These are calculated by DFT in VASP, in HSE06, a dielectric-dependent PBE0, r²SCAN and PBEsol, all at HSE06's static structure, with no spin–orbit coupling. Even in the hybrids, a small isotropic part can be off by tens of per cent or more for that reason, as each record's tests on radicals show. Each cell has one k-point. For the same spin density a coupling goes as 1/S. Against measured couplings, HSE06's median error in size was 7% for nuclei other than transition-metal guests' own, which passed our check, and 39% for those, which missed it: d³ and d⁵ ions were too small, and the d⁷ and d⁸ ions of Co, Ni and Cu too large."], "members": [{"member": "Al_Si, S = 3/2", "HSE06": 9.61, "DD-PBE0": 9.97, "r²SCAN": 9.45, "PBEsol": 7.19}, {"member": "B_Si, S = 3/2", "HSE06": 10.1, "DD-PBE0": 10.4, "r²SCAN": 10.7, "PBEsol": 8.56}, {"member": "H_i, S = 1/2", "HSE06": 26.8, "DD-PBE0": 28.4, "r²SCAN": 22.9, "PBEsol": 14.8}, {"member": "O_N, S = 1/2", "HSE06": 25.1, "DD-PBE0": 26.3, "r²SCAN": 22.2, "PBEsol": 14.2}, {"member": "P_Si, S = 1/2", "HSE06": 26.1, "DD-PBE0": 27.4, "r²SCAN": 24.5, "PBEsol": 17.2}, {"member": "v_N, S = 1/2", "note": "never the lowest charge; perhaps not the lowest state", "HSE06": -292.0, "DD-PBE0": -291.0, "r²SCAN": -320.0, "PBEsol": -291.0}], "agreement": {"margin": 1.0, "all methods": {"on_each_member's_sign": {"agree": 6, "disagree": 0}, "on_each_pair's_order": {"agree": 11, "disagree": 0, "too_close_to_tell": 4}}, "DD-PBE0 against HSE06": {"on_each_member's_sign": {"agree": 6, "disagree": 0}, "on_each_pair's_order": {"agree": 12, "disagree": 0, "too_close_to_tell": 3}, "mean_difference": 0.96, "mean_absolute_difference_as_percent_of_the_mean_size": 1.5, "mean_absolute_difference_in_changes_between_members_as_percent_of_their_mean_size": 0.6}, "r²SCAN against HSE06": {"on_each_member's_sign": {"agree": 6, "disagree": 0}, "on_each_pair's_order": {"agree": 11, "disagree": 0, "too_close_to_tell": 4}, "mean_difference": -5.99, "mean_absolute_difference_as_percent_of_the_mean_size": 9.5, "mean_absolute_difference_in_changes_between_members_as_percent_of_their_mean_size": 9.4}, "PBEsol against HSE06": {"on_each_member's_sign": {"agree": 6, "disagree": 0}, "on_each_pair's_order": {"agree": 11, "disagree": 0, "too_close_to_tell": 4}, "mean_difference": -5.79, "mean_absolute_difference_as_percent_of_the_mean_size": 9.4, "mean_absolute_difference_in_changes_between_members_as_percent_of_their_mean_size": 6.0}}}]}